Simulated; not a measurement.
{"series": "Selective deposition: each precursor on a layer of EtSH [ethanethiol] on bare Ru(0001)", "what_changes": "the precursor", "about": "These values are gathered from the members' own records, and the series may have further members that aren't given here. A pair of members is compared in the methods that have both. The methods disagree on it if two put it in opposite orders, each by more than any stated margin, and it's otherwise too close to tell if one is within that margin. Signs are counted likewise. A percentage is null where the mean size is within the margin. Agreement between methods doesn't show that they're right.", "quantities": [{"quantity": "the whole precursor's adsorption energy on the full layer, in eV", "methods_and_checks": ["Plane-wave PAW DFT on slabs in the DFT code. Learned potentials proposed the structures, r²SCAN+rVV10 converged them, and any other method is a single point on those. Energies have no zero-point terms. Each member has the fastest of its searched reactions, by transition-state theory at 250 °C and 10 Pa, so the sort can change along the series. A product can fall back until its by-product leaves, or until a further step uses it up, which is assumed to take a second. An H atom that splits off an arriving molecule on a metal is assumed not to return. The layer is one packing in a small periodic cell, on an ideal slab, and a missing molecule repeats in every cell. A real layer has a range of gaps, and boundaries and dirt, and can spread aside to make room. A co-reactant can also change it, as by hydrolysing a silane's remaining ligands. So these numbers don't say whether a real film grows. No barrier in a layer has been checked against a measurement. Forty cases on layers were searched again, from another seed and with twice the effort. In r²SCAN+rVV10, 76 bound states moved by 0.06 eV on average (5% of the binding), and three were lower by 0.2 to 0.9 eV. 126 reactions' tops moved by 0.15 eV (13% of their mean distance from the gas's level): 12 were lower by 0.2 to 1.3 eV, and 14 higher by 0.2 to 1.0. So the fastest rate at 250 °C moved over a hundredfold on 17 of 75 faces. Both searches share their potentials and their rules for sites, and can miss the same path. These are calculated steps on ideal slabs, and no forecast of whether or where a film grows, even where the methods agree. A rule that we built on such steps called 22 of 50 published cases of selective deposition rightly (44%), where always saying “no selectivity” gets 25."], "members": [{"member": "Hf(NMe₂)₄ [tetrakis(dimethylamido)hafnium]", "r²SCAN+rVV10": -0.69, "rev-vdW-DF2": -0.49, "optB88-vdW": -0.78}, {"member": "HfCl₄ [hafnium tetrachloride]", "r²SCAN+rVV10": -0.41, "rev-vdW-DF2": -0.27, "optB88-vdW": -0.43}, {"member": "HfCp(NMe₂)₃ [(cyclopentadienyl)tris(dimethylamido)hafnium]", "r²SCAN+rVV10": -0.73, "rev-vdW-DF2": -0.54, "optB88-vdW": -0.8}, {"member": "Ru(EtCp)₂ [bis(ethylcyclopentadienyl)ruthenium]", "r²SCAN+rVV10": -0.71, "rev-vdW-DF2": -0.58, "optB88-vdW": -0.87}, {"member": "RuO₄ [ruthenium tetroxide]", "note": "It binds more strongly beyond a barrier to its entry. It's held by a transfer of charge, with no bond, and so this depends on its coverage.", "r²SCAN+rVV10": -1.46, "rev-vdW-DF2": -1.04, "optB88-vdW": -1.16}]}, {"quantity": "the energy of the fastest reaction's top on the full layer, from the reactants, in eV", "methods_and_checks": ["Plane-wave PAW DFT on slabs in the DFT code. Learned potentials proposed the structures, r²SCAN+rVV10 converged them, and any other method is a single point on those. Energies have no zero-point terms. Each member has the fastest of its searched reactions, by transition-state theory at 250 °C and 10 Pa, so the sort can change along the series. A product can fall back until its by-product leaves, or until a further step uses it up, which is assumed to take a second. An H atom that splits off an arriving molecule on a metal is assumed not to return. The layer is one packing in a small periodic cell, on an ideal slab, and a missing molecule repeats in every cell. A real layer has a range of gaps, and boundaries and dirt, and can spread aside to make room. A co-reactant can also change it, as by hydrolysing a silane's remaining ligands. So these numbers don't say whether a real film grows. No barrier in a layer has been checked against a measurement. Forty cases on layers were searched again, from another seed and with twice the effort. In r²SCAN+rVV10, 76 bound states moved by 0.06 eV on average (5% of the binding), and three were lower by 0.2 to 0.9 eV. 126 reactions' tops moved by 0.15 eV (13% of their mean distance from the gas's level): 12 were lower by 0.2 to 1.3 eV, and 14 higher by 0.2 to 1.0. So the fastest rate at 250 °C moved over a hundredfold on 17 of 75 faces. Both searches share their potentials and their rules for sites, and can miss the same path. These are calculated steps on ideal slabs, and no forecast of whether or where a film grows, even where the methods agree. A rule that we built on such steps called 22 of 50 published cases of selective deposition rightly (44%), where always saying “no selectivity” gets 25."], "members": [{"member": "Hf(NMe₂)₄ [tetrakis(dimethylamido)hafnium]", "note": "Hf(NMe₂)₄ → C₈H₂₃HfN₄* + H*, by C–H scission. Its product has a HfC₈H₂₃N₄ with no bond to the face or the layer. Whether that would stay wasn't calculated.", "r²SCAN+rVV10": 2.14, "rev-vdW-DF2": 2.36, "optB88-vdW": 2.03}, {"member": "HfCl₄ [hafnium tetrachloride]", "note": "[C₂H₅S]* + HfCl₄ → Cl* + [C₂H₅S]HfCl₃, where the inhibitor's group is in square brackets. Its top is a constrained structure, and no saddle.", "r²SCAN+rVV10": 1.24, "rev-vdW-DF2": 1.55, "optB88-vdW": 1.26}, {"member": "HfCp(NMe₂)₃ [(cyclopentadienyl)tris(dimethylamido)hafnium]", "note": "HfCp(NMe₂)₃ → C₁₁H₂₂HfN₃* + H*, by C–H scission. Its product has a HfC₁₁H₂₂N₃ with no bond to the face or the layer. Whether that would stay wasn't calculated.", "r²SCAN+rVV10": 2.08, "rev-vdW-DF2": 2.36, "optB88-vdW": 2.07}, {"member": "Ru(EtCp)₂ [bis(ethylcyclopentadienyl)ruthenium]", "note": "Ru(EtCp)₂ → C₁₄H₁₇Ru* + H*, by C–H scission.", "r²SCAN+rVV10": 2.25, "rev-vdW-DF2": 2.43, "optB88-vdW": 2.15}, {"member": "RuO₄ [ruthenium tetroxide]", "note": "RuO₄ → RuO₃* + O*. Its top is a constrained structure, and no saddle. Somewhere on its path inhibitors have moved across the face, with no barrier calculated for that.", "r²SCAN+rVV10": -0.44, "rev-vdW-DF2": 0.03, "optB88-vdW": -0.35}]}, {"quantity": "the whole precursor's adsorption energy on the layer with one molecule missing, in eV", "methods_and_checks": ["Plane-wave PAW DFT on slabs in the DFT code. Learned potentials proposed the structures, r²SCAN+rVV10 converged them, and any other method is a single point on those. Energies have no zero-point terms. Each member has the fastest of its searched reactions, by transition-state theory at 250 °C and 10 Pa, so the sort can change along the series. A product can fall back until its by-product leaves, or until a further step uses it up, which is assumed to take a second. An H atom that splits off an arriving molecule on a metal is assumed not to return. The layer is one packing in a small periodic cell, on an ideal slab, and a missing molecule repeats in every cell. A real layer has a range of gaps, and boundaries and dirt, and can spread aside to make room. A co-reactant can also change it, as by hydrolysing a silane's remaining ligands. So these numbers don't say whether a real film grows. No barrier in a layer has been checked against a measurement. Forty cases on layers were searched again, from another seed and with twice the effort. In r²SCAN+rVV10, 76 bound states moved by 0.06 eV on average (5% of the binding), and three were lower by 0.2 to 0.9 eV. 126 reactions' tops moved by 0.15 eV (13% of their mean distance from the gas's level): 12 were lower by 0.2 to 1.3 eV, and 14 higher by 0.2 to 1.0. So the fastest rate at 250 °C moved over a hundredfold on 17 of 75 faces. Both searches share their potentials and their rules for sites, and can miss the same path. These are calculated steps on ideal slabs, and no forecast of whether or where a film grows, even where the methods agree. A rule that we built on such steps called 22 of 50 published cases of selective deposition rightly (44%), where always saying “no selectivity” gets 25."], "members": [{"member": "Hf(NMe₂)₄ [tetrakis(dimethylamido)hafnium]", "r²SCAN+rVV10": -0.66, "rev-vdW-DF2": -0.55, "optB88-vdW": -0.82}, {"member": "HfCl₄ [hafnium tetrachloride]", "r²SCAN+rVV10": -0.31, "rev-vdW-DF2": -0.2, "optB88-vdW": -0.37}, {"member": "HfCp(NMe₂)₃ [(cyclopentadienyl)tris(dimethylamido)hafnium]", "r²SCAN+rVV10": -0.78, "rev-vdW-DF2": -0.59, "optB88-vdW": -0.85}, {"member": "Ru(EtCp)₂ [bis(ethylcyclopentadienyl)ruthenium]", "r²SCAN+rVV10": -0.66, "rev-vdW-DF2": -0.53, "optB88-vdW": -0.78}, {"member": "RuO₄ [ruthenium tetroxide]", "r²SCAN+rVV10": -3.32, "rev-vdW-DF2": -2.76, "optB88-vdW": -3.01}]}, {"quantity": "the energy of the fastest reaction's top on the layer with one molecule missing, from the reactants, in eV", "methods_and_checks": ["Plane-wave PAW DFT on slabs in the DFT code. Learned potentials proposed the structures, r²SCAN+rVV10 converged them, and any other method is a single point on those. Energies have no zero-point terms. Each member has the fastest of its searched reactions, by transition-state theory at 250 °C and 10 Pa, so the sort can change along the series. A product can fall back until its by-product leaves, or until a further step uses it up, which is assumed to take a second. An H atom that splits off an arriving molecule on a metal is assumed not to return. The layer is one packing in a small periodic cell, on an ideal slab, and a missing molecule repeats in every cell. A real layer has a range of gaps, and boundaries and dirt, and can spread aside to make room. A co-reactant can also change it, as by hydrolysing a silane's remaining ligands. So these numbers don't say whether a real film grows. No barrier in a layer has been checked against a measurement. Forty cases on layers were searched again, from another seed and with twice the effort. In r²SCAN+rVV10, 76 bound states moved by 0.06 eV on average (5% of the binding), and three were lower by 0.2 to 0.9 eV. 126 reactions' tops moved by 0.15 eV (13% of their mean distance from the gas's level): 12 were lower by 0.2 to 1.3 eV, and 14 higher by 0.2 to 1.0. So the fastest rate at 250 °C moved over a hundredfold on 17 of 75 faces. Both searches share their potentials and their rules for sites, and can miss the same path. These are calculated steps on ideal slabs, and no forecast of whether or where a film grows, even where the methods agree. A rule that we built on such steps called 22 of 50 published cases of selective deposition rightly (44%), where always saying “no selectivity” gets 25."], "members": [{"member": "Hf(NMe₂)₄ [tetrakis(dimethylamido)hafnium]", "note": "Hf(NMe₂)₄ → C₈H₂₃HfN₄* + H*, by C–H scission. Its product has a HfC₈H₂₃N₄ with no bond to the face or the layer. Whether that would stay wasn't calculated.", "r²SCAN+rVV10": 1.05, "rev-vdW-DF2": 1.34, "optB88-vdW": 1.05}, {"member": "HfCl₄ [hafnium tetrachloride]", "note": "[C₂H₅S]* + HfCl₄ → Cl* + [C₂H₅S]HfCl₃, where the inhibitor's group is in square brackets. Its top is a constrained structure, and no saddle. Its products apart lie higher still.", "r²SCAN+rVV10": 0.3, "rev-vdW-DF2": 0.64, "optB88-vdW": 0.43}, {"member": "HfCp(NMe₂)₃ [(cyclopentadienyl)tris(dimethylamido)hafnium]", "note": "HfCp(NMe₂)₃ → C₁₁H₂₂HfN₃* + H*, by C–H scission. Somewhere on its path inhibitors have moved across the face, with no barrier calculated for that. Somewhere on its path other bonds changed too, or an inhibitor was pushed up.", "r²SCAN+rVV10": 1.28, "rev-vdW-DF2": 1.49, "optB88-vdW": 1.1}, {"member": "Ru(EtCp)₂ [bis(ethylcyclopentadienyl)ruthenium]", "note": "Ru(EtCp)₂ → C₁₄H₁₇Ru* + H*, by C–H scission.", "r²SCAN+rVV10": 0.48, "rev-vdW-DF2": 0.76, "optB88-vdW": 0.58}, {"member": "RuO₄ [ruthenium tetroxide]", "note": "RuO₄ → RuO₃* + O*. Somewhere on its path inhibitors have moved across the face, with no barrier calculated for that.", "r²SCAN+rVV10": -2.95, "rev-vdW-DF2": -2.43, "optB88-vdW": -2.65}]}]}